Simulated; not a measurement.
{"series": "Pairs of N on a site of C with a defect on a site of C in diamond, at the charge -1", "what_changes": "the partner", "about": "These values are gathered from the members' own records, and the series may have further members that aren't given here. A pair of members is compared in the methods that have both. The methods disagree on it if two put it in opposite orders, each by more than any stated margin, and it's otherwise too close to tell if one is within that margin. Signs are counted likewise. A percentage is null where the mean size is within the margin. Agreement between methods doesn't show that they're right.", "quantities": [{"quantity": "the relaxation volume with the Fermi level tied to the valence band's edge, in Å³", "methods_and_checks": ["Plane-wave PAW DFT, from supercells' stresses, with each method on its own lattice. Against measurements, and as a share of their mean size, HSE06 missed the volumes of 12 dopants in Si, Ge, GaAs and diamond by 20% on average, the pressure shifts of 16 levels in Si, Ge, GaAs and InP by 19%, and the traceless dipoles of 6 defects in Si and diamond by 26%, with every clear sign right. Most of those levels' shifts are largely the band's own. No other host was checked, and so no oxide or nitride."], "members": [{"member": "Al on a site of C", "HSE06": 11.3, "DD-r²SCAN": 11.4, "r²SCAN": 11.5}, {"member": "B on a site of C", "HSE06": 3.1, "DD-r²SCAN": 3.2, "r²SCAN": 3.1}, {"member": "Be on a site of C", "HSE06": 3.0, "DD-r²SCAN": 3.0, "r²SCAN": 3.1}, {"member": "Ge on a site of C", "HSE06": 12.8, "DD-r²SCAN": 12.9, "r²SCAN": 13.1}, {"member": "Mg on a site of C", "HSE06": 10.0, "DD-r²SCAN": 10.1, "r²SCAN": 10.3}, {"member": "O on a site of C", "HSE06": 4.3, "DD-r²SCAN": 4.4, "r²SCAN": 4.5}, {"member": "Si on a site of C", "HSE06": 10.3, "DD-r²SCAN": 10.5, "r²SCAN": 10.7}, {"member": "Sn on a site of C", "HSE06": 18.2, "DD-r²SCAN": 18.5, "r²SCAN": 18.8}, {"member": "a vacancy of C", "HSE06": -0.1, "DD-r²SCAN": -0.1, "r²SCAN": 0.0, "HSEsol": -0.2}], "agreement": {"margin": 0.7, "all methods": {"on_each_member's_sign": {"agree": 8, "disagree": 0, "too_close_to_tell": 1}, "on_each_pair's_order": {"agree": 34, "disagree": 0, "too_close_to_tell": 2}}, "DD-r²SCAN against HSE06": {"on_each_member's_sign": {"agree": 8, "disagree": 0, "too_close_to_tell": 1}, "on_each_pair's_order": {"agree": 34, "disagree": 0, "too_close_to_tell": 2}, "mean_difference": 0.111, "mean_absolute_difference_as_percent_of_the_mean_size": 1.4, "mean_absolute_difference_in_changes_between_members_as_percent_of_their_mean_size": 1.4}, "r²SCAN against HSE06": {"on_each_member's_sign": {"agree": 8, "disagree": 0, "too_close_to_tell": 1}, "on_each_pair's_order": {"agree": 34, "disagree": 0, "too_close_to_tell": 2}, "mean_difference": 0.244, "mean_absolute_difference_as_percent_of_the_mean_size": 3.0, "mean_absolute_difference_in_changes_between_members_as_percent_of_their_mean_size": 3.0}}}]}